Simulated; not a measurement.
{"property": "nucleation of a metal on a surface: a small cluster, flat against heaped", "metal": "Mo", "atoms": 2, "substrate": "a free monolayer of MoS₂, with one top S in 16 missing", "series": ["Mo clusters on a free monolayer of MoS₂, with one top S in 16 missing, by the number of atoms", "Clusters of 2 atoms on a free monolayer of MoS₂, with one top S in 16 missing, by the metal", "Clusters of 2 Mo atoms, by the substrate"], "slab": "The sheet has the bulk crystal's lattice, and one atom is held so that it can't drift. Its cell has 47 atoms.", "method": "Plane-wave PAW DFT, with a dipole correction, a 2×2 k-mesh and 0.03 eV of Gaussian smearing, from which the energies are extrapolated to none. r²SCAN+rVV10 (cutoff 450 eV) chose the structures. PBEsol (420 eV) and rev-vdW-DF2 (420 eV) relaxed those again wherever they give a value, with no wider search. All are on r²SCAN+rVV10's lattice. HSE06+D3(BJ) (420 eV) gives single points on r²SCAN+rVV10's structures. In the DFT code each final energy had a search for lower electronic states with collinear spins, which doesn't try every magnetic order. There is no spin–orbit, zero-point or thermal term, and no vibrations were calculated. The free atom is in each method's lowest state, which needn't be the real atom's.", "search": "The learned potentials PET-MAD-S v1.6.0 and PET-OMat-S v1.0.0 (with D3) and a third one relaxed 350 random, grown and altered starts, and any that split or came within 4.3 Å of its periodic image was dropped. r²SCAN+rVV10 at 450 eV on a 1×1 k-mesh shifted off Γ began to relax 17 of their low structures, and went on with 8, of which 4 had the full settings. A potential also chose some of the relaxations' steps, but every structure here ends on DFT's own forces (at most 0.06 eV/Å, or 0.08 in the other relaxed methods).", "definitions": "A cluster is heaped if an atom sits on top of others, or stands over 1.2 Å above one and clearly further from the slab, so an upright one counts. Any other is called flat, and can be tilted, puckered or even three-dimensional. Either may be a saddle. One under which a bond of the slab has parted counts apart, as reacted. Reactions, alloying and defects weren't searched for. But for their difference, the energies are of the lower of flat and heaped, and a positive binding is a gain.", "known_errors": "This method missed our own marks against measurements. In r²SCAN+rVV10, dimers' binding on metals had a median error of 47% (0.09 eV; always guessing the measured median gives 34%), too strong in 6 of 14, with the right sign in 10 of 11 changes over 0.1 eV. Lone atoms' binding, nearly all on metals, had a median error of 26% (0.53 eV; always guessing the measured median gives 15%), too strong in 21 of 26, with the right sign in 48 of 62 changes over 0.1 eV. Whether the flat cluster of six is the lower gave the observed wetting in 50 of 59 pairs, and wrongly said 'wets' in 9 and 'does not wet' in 0, while guessing that metals alone are wetted gets 50. No nitride, silica or passivated face was among these. A search of twice the effort from another seed, on 25 random pairs of this sort, ended over 0.1 eV lower for 8 of 129 structures and as much higher for 1 (by at most 1.2 eV, or 11% of that one's binding against free atoms). It found 6 forms that the first hadn't, and missed 3. With a denser mesh (and a metal one layer thicker) or a wider sheet, the binding per atom of 12 clusters of four against free atoms moved by at most 0.09 eV (2%). Heaped less flat moved by at most 0.11 eV (10% of its mean size), but for one case whose new search missed the lowest heap, by 2.0 eV.", "doubts": ["The lone adatom sits in the cell's one vacancy, so a binding against lone adatoms or smaller clusters sets one cluster on one vacancy against parts that each have their own. It's far weaker than the binding of an atom that arrives over the perfect sheet, and a negative value doesn't mean that the atoms repel.", "Some of these results are doubtful; see the notes after them."], "note": "Its flat form's atoms differ in height by 0.9 Å, so that form isn't a level layer.", "energies_eV": {"heaped less flat, for the whole cluster (positive if flat is lower)": {"r²SCAN+rVV10": 2.8, "PBEsol": 3.29, "rev-vdW-DF2": 2.93, "HSE06+D3(BJ)": 2.94}, "binding per atom, against lone adatoms": {"r²SCAN+rVV10": -0.05, "PBEsol": 0.3, "rev-vdW-DF2": 0.2, "HSE06+D3(BJ)": -0.3}, "binding of the last atom, against a lone adatom": {"r²SCAN+rVV10": -0.1, "PBEsol": 0.6, "rev-vdW-DF2": 0.41, "HSE06+D3(BJ)": -0.61}, "energy per atom over the bulk metal": {"r²SCAN+rVV10": 2.36, "PBEsol": 2.36, "rev-vdW-DF2": 2.33}, "binding per atom, against free atoms": {"r²SCAN+rVV10": 3.63, "PBEsol": 4.76, "rev-vdW-DF2": 4.43, "HSE06+D3(BJ)": 3.93}}, "agreement_on_the_sign": {"heaped less flat, for the whole cluster (positive if flat is lower)": "all 4 methods agree", "binding per atom, against lone adatoms": "the methods disagree"}, "reacted_over_the_lowest_intact_in_r²SCAN+rVV10_eV": -0.56, "structures_in_r²SCAN+rVV10": {"surface_cell_ang": [[12.69, 0.0], [-6.35, 10.99]], "flat": {"shape": "a line", "raised_atoms": 0, "distances_between_neighbours_ang": [2.12], "each_atom's_nearest_in_the_slab_ang": ["Mo 2.70, S 2.70, Mo 2.70, S 2.70, Mo 2.96", "S 2.47, S 2.47"], "heights_over_the_clean_slab's_highest_atom_but_H_ang": [0.44, 1.39], "largest_move_of_a_slab_atom_but_H_ang": 0.15, "bader_charge_e": 0.95, "atoms'_Hirshfeld_moments_muB": [-0.7, 1.7], "moment_of_the_cell_muB": 2.0, "highest_filled_and_lowest_empty_level_on_the_mesh_from_the_vacuum_eV": [-4.26, -3.8], "binding_within_the_cluster_lifted_off_and_frozen_eV": 2.48, "binding_of_that_frozen_cluster_to_the_slab_eV": 4.78, "distance_to_its_periodic_image_ang": 11.1, "atoms_from_its_middle_ang": ["Mo 0.00 0.95 -0.47", "Mo 0.00 -0.95 0.47"], "nearest_slab_atoms_ang": ["S 1.63 -2.23 -0.86", "S -1.63 -2.23 -0.86", "Mo -1.63 1.39 -2.59", "S -1.54 3.13 -0.91", "Mo 1.63 1.39 -2.58", "S 1.54 3.13 -0.91", "Mo 0.00 -1.30 -2.40", "S -3.13 0.47 -0.95", "S 3.14 0.47 -0.95"]}, "heaped": {"shape": "a line", "raised_atoms": 1, "distances_between_neighbours_ang": [2.0], "each_atom's_nearest_in_the_slab_ang": ["S 4.19", "S 2.57, S 2.58, S 2.58"], "heights_over_the_clean_slab's_highest_atom_but_H_ang": [3.76, 1.76], "largest_move_of_a_slab_atom_but_H_ang": 0.09, "bader_charge_e": 0.77, "atoms'_Hirshfeld_moments_muB": [2.9, -1.6], "moment_of_the_cell_muB": 0.0, "highest_filled_and_lowest_empty_level_on_the_mesh_from_the_vacuum_eV": [-4.4, -3.88], "binding_within_the_cluster_lifted_off_and_frozen_eV": 2.59, "binding_of_that_frozen_cluster_to_the_slab_eV": 1.87, "distance_to_its_periodic_image_ang": 12.7, "atoms_from_its_middle_ang": ["Mo 0.00 0.03 1.00", "Mo 0.00 -0.03 -1.00"], "nearest_slab_atoms_ang": ["S -0.07 1.83 -2.78", "S 1.61 -1.05 -2.73", "S -1.62 -1.04 -2.73", "Mo -0.01 -0.12 -4.30"]}, "reacted": {"shape": "a line", "distances_between_neighbours_ang": [2.51], "each_atom's_nearest_in_the_slab_ang": ["S 2.40, S 2.44, Mo 2.58, Mo 2.64", "S 2.26, S 2.40, Mo 2.56"], "heights_over_the_clean_slab's_highest_atom_but_H_ang": [0.31, 0.41], "slab_bonds_parted": {"Mo–S": 3}, "largest_move_of_a_slab_atom_but_H_ang": 2.55, "bader_charge_e": 1.51, "atoms'_Hirshfeld_moments_muB": [0.0, 0.0], "moment_of_the_cell_muB": 0.0, "highest_filled_and_lowest_empty_level_on_the_mesh_from_the_vacuum_eV": [-5.58, -4.78], "distance_to_its_periodic_image_ang": 10.5, "atoms_from_its_middle_ang": ["Mo -1.14 -0.54 -0.05", "Mo 1.14 0.54 0.05"], "nearest_slab_atoms_ang": ["S 0.31 -0.44 1.92", "S -0.22 -2.74 -0.26", "S -0.18 2.52 -0.31", "Mo -0.19 0.80 -2.12", "Mo -1.78 -2.06 -2.03", "S 2.93 2.48 -0.27", "Mo 3.03 0.74 -1.95", "Mo -3.28 0.68 -1.85", "Mo 1.36 -1.87 -1.84", "S -3.32 -2.86 -0.36"]}}, "states_in_HSE06+D3(BJ)": {"flat": {"moment_of_the_cell_muB": 2.0, "highest_filled_and_lowest_empty_level_on_the_mesh_from_the_vacuum_eV": [-4.3, -3.45]}, "heaped": {"moment_of_the_cell_muB": 2.0, "highest_filled_and_lowest_empty_level_on_the_mesh_from_the_vacuum_eV": [-4.83, -3.62]}, "clean slab": {"band_edges_from_the_vacuum_on_a_3x3_mesh_through_Gamma_eV": [-6.25, -4.62]}, "D3's_part_of_heaped_less_flat_which_can_jump_with_coordination_eV": 0.6}, "lone_adatom": {"binding_against_the_free_atom_eV": {"r²SCAN+rVV10": 3.68, "PBEsol": 4.46, "rev-vdW-DF2": 4.23, "HSE06+D3(BJ)": 4.23}, "in_r²SCAN+rVV10": {"each_atom's_nearest_in_the_slab_ang": ["Mo 2.56, Mo 2.71, Mo 2.72, S 2.88, S 2.89"], "heights_over_the_clean_slab's_highest_atom_but_H_ang": [0.28], "largest_move_of_a_slab_atom_but_H_ang": 0.12, "bader_charge_e": 0.59, "atoms'_Hirshfeld_moments_muB": [2.0], "moment_of_the_cell_muB": 2.0, "highest_filled_and_lowest_empty_level_on_the_mesh_from_the_vacuum_eV": [-5.24, -4.63]}}, "free_atom's_unpaired_electrons": {"r²SCAN+rVV10": 6.0, "PBEsol": 6.0, "rev-vdW-DF2": 6.0, "HSE06+D3(BJ)": 6.0}, "bulk_metal_cohesive_energy_eV": {"r²SCAN+rVV10": 5.99, "PBEsol": 7.12, "rev-vdW-DF2": 6.76}, "clean_slab_in_r²SCAN+rVV10": {"band_edges_from_the_vacuum_on_a_3x3_mesh_through_Gamma_eV": [-6.02, -4.85]}, "notes_on_the_results": {"doubts": ["Only the flat cluster has an atom in the vacancy, so heaped less flat is largely the vacancy's binding, and not a preference of shape.", "With 2 Mo a reacted structure lies lower in r²SCAN+rVV10, so the intact ones that the energies use are only metastable.", "The program questioned the state or energy of the flat cluster in HSE06+D3(BJ) (dispersion_reference_change)."]}, "run_times": ["relaxations with a learned potential, and not DFT, 6 runs (48 to 49 atoms): 1 to 7 s each on one shared H100.", "search for a cluster's structures on the learned potential PET-MAD-S v1.6.0, 2 runs (48 to 49 atoms): 156 to 232 s each on 8 vCPUs (AMD EPYC, Intel Xeon).", "search for a cluster's structures on the learned potential PET-OMat-S v1.0.0, 2 runs (48 to 49 atoms): 96 to 143 s each on 8 vCPUs (AMD EPYC, Intel Xeon).", "r²SCAN+rVV10 points of a first look at a cluster, in the DFT code, 7 runs (48 to 49 atoms): 115 to 241 s each on 8 vCPUs (AMD EPYC, Intel Xeon).", "r²SCAN+rVV10 points of a first look at a cluster (first steps chosen on PET-MAD-S v1.6.0, corrected to them), in the DFT code, 8 runs (48 to 49 atoms): 171 to 261 s each on 8 vCPUs (AMD EPYC).", "r²SCAN+rVV10 points of a first look at a cluster (first steps chosen on PET-OMat-S v1.0.0, corrected to them), in the DFT code, 6 runs (48 to 49 atoms): 135 to 281 s each on 8 vCPUs (AMD EPYC).", "r²SCAN+rVV10 points that relax a cluster (first steps chosen on PET-OMat-S v1.0.0, corrected to them), in the DFT code, 2 runs (48 to 49 atoms): 126 to 134 s each on 8 vCPUs (AMD EPYC).", "r²SCAN+rVV10 points that relax a cluster, in the DFT code, 2 runs (49 atoms): 120 to 187 s each on 8 vCPUs (AMD EPYC).", "r²SCAN+rVV10 points that relax a cluster (first steps chosen on PET-MAD-S v1.6.0, corrected to them), in the DFT code, 6 runs (48 to 49 atoms): 125 to 350 s each on 8 vCPUs (AMD EPYC).", "r²SCAN+rVV10 points that relax a cluster, with the search for lower states, in the DFT code (49 atoms): 267 s on 16 vCPUs (AMD EPYC).", "r²SCAN+rVV10 points that relax a cluster, with the search for lower states (first steps chosen on PET-MAD-S v1.6.0, corrected to them), in the DFT code, 4 runs (48 to 49 atoms): 308 to 506 s each on 16 vCPUs (AMD EPYC).", "PBEsol points that relax a cluster, with the search for lower states, in the DFT code (49 atoms): 181 s on 16 vCPUs (AMD EPYC).", "rev-vdW-DF2 points that relax a cluster, with the search for lower states, in the DFT code (49 atoms): 208 s on 16 vCPUs (AMD EPYC).", "HSE06+D3(BJ) single point of a cluster on its slab, with the search for lower states, in the DFT code, 3 runs (48 to 49 atoms): 34 to 70 s each on one H200.", "r²SCAN+rVV10 single points of a cluster lifted off its slab, with the search for lower states, in the DFT code, 2 runs (2 atoms): 61 to 78 s each on 8 vCPUs (AMD EPYC).", "PBEsol points that relax a cluster, with the search for lower states (first steps chosen on PET-MAD-S v1.6.0, corrected to them), in the DFT code, 2 runs (48 to 49 atoms): 163 to 194 s each on 16 vCPUs (AMD EPYC).", "rev-vdW-DF2 points that relax a cluster, with the search for lower states (first steps chosen on PET-MAD-S v1.6.0, corrected to them), in the DFT code, 2 runs (48 to 49 atoms): 129 to 266 s each on 16 vCPUs (AMD EPYC).", "r²SCAN+rVV10 relaxation of a clean slab (47 atoms): 125 s on 16 vCPUs (AMD EPYC).", "test of whether clusters break a slab's bonds, on the learned potential PET-MAD-S v1.6.0 (51 atoms): 87 s on 4 vCPUs (AMD EPYC).", "test of whether clusters break a slab's bonds, on the learned potential PET-OMat-S v1.0.0 (51 atoms): 96 s on 4 vCPUs (AMD EPYC).", "drawing of a cluster's random starts, 14 runs (48 to 53 atoms): 2 to 4 s each on 4 vCPUs (AMD EPYC).", "r²SCAN+rVV10 points that relax a cluster, with the search for lower states (first steps chosen on PET-OMat-S v1.0.0, corrected to them), in the DFT code (48 atoms): 242 s on 16 vCPUs (AMD EPYC).", "PBEsol relaxation of a clean slab, 2 runs (47 atoms): 14 to 40 s each on 16 vCPUs (AMD EPYC).", "rev-vdW-DF2 relaxation of a clean slab, 2 runs (47 atoms): 23 to 50 s each on 16 vCPUs (AMD EPYC).", "r²SCAN+rVV10 single point of a clean slab, with the search for lower states, in the DFT code (47 atoms): 124 s on 16 vCPUs (AMD EPYC).", "r²SCAN+rVV10 states of a free atom in the DFT code (1 atoms): 25 s on 8 vCPUs (AMD EPYC).", "r²SCAN+rVV10 relaxation of a bulk metal in the DFT code (1 atoms): 9 s on 8 vCPUs (AMD EPYC).", "r²SCAN+rVV10 single point of a clean slab, for its band edges, in the DFT code (47 atoms): 10 s on one H200.", "PBEsol single point of a clean slab, with the search for lower states, in the DFT code (47 atoms): 35 s on 16 vCPUs (AMD EPYC).", "PBEsol states of a free atom in the DFT code (1 atoms): 10 s on 8 vCPUs (AMD EPYC).", "PBEsol relaxation of a bulk metal in the DFT code (1 atoms): 7 s on 8 vCPUs (AMD EPYC).", "rev-vdW-DF2 single point of a clean slab, with the search for lower states, in the DFT code (47 atoms): 39 s on 16 vCPUs (AMD EPYC).", "rev-vdW-DF2 states of a free atom in the DFT code (1 atoms): 18 s on 8 vCPUs (AMD EPYC).", "rev-vdW-DF2 relaxation of a bulk metal in the DFT code (1 atoms): 7 s on 8 vCPUs (AMD EPYC).", "HSE06+D3(BJ) single point of a clean slab, with the search for lower states, in the DFT code (47 atoms): 30 s on one H100.", "HSE06+D3(BJ) states of a free atom in the DFT code (1 atoms): 21 s on 8 vCPUs (AMD EPYC).", "HSE06+D3(BJ) single point of a clean slab, for its band edges, in the DFT code (47 atoms): 10 s on one H100."]}